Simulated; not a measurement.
{"material": "amorphous As₃₅Te₆₅", "family": "chalcogenide glasses", "design": {"Ge": 0, "As": 35, "Sb": 0, "Si": 0, "Ga": 0, "chalcogens": {"Te": 100}}, "nominal_atomic_percent": {"As": 35, "Te": 65.0}, "method": "One small cell of this glass, which a learned potential quenched from the melt. r²SCAN-D3 in the DFT code relaxed the atoms without spin, in a cell whose volume the potential had set, and HSE06 was run on the result. A gap lies between a cell's highest filled and lowest empty levels at Γ. The gap without tail states leaves about four orbitals per hundred atoms out of each band. The formation energy is from the elements' crystals, with no correction. The quench is many orders of magnitude faster than any real melt's, and the glass has no hydrogen or pores, so a deposited film may be denser or lighter. This composition may crystallise or unmix when it is really melted. In tests r²SCAN-D3 lowered the potential's resting cells by 20 to 75 meV/atom, so the potential's structures are approximate.", "check_against_measurements": "None of these values has been checked against measurements.", "atoms_in_the_cell": {"As": 28, "Te": 52}, "shows_crystalline_order": false, "formation_energy_ev_per_atom": 0.115, "r2scan_gap_ev": 0.366, "r2scan_gap_without_tail_states_ev": 0.922, "hse06_gap_ev": 0.56, "hse06_gap_without_tail_states_ev": 1.225, "relaxation": {"converged": true, "steps": 12, "energy_change_ev": -2.37, "largest_force_left_ev_per_angstrom": 0.068}, "structure_from_the_learned_potential": {"cubic_cell_side_angstrom": 13.822, "positions_angstrom": {"As": [[4.844, 7.455, 2.265], [13.099, 2.625, 4.758], [13.671, 1.177, 6.703], [9.695, 10.993, 9.015], [2.661, 1.924, 10.188], [5.246, 6.847, 11.08], [6.414, 11.915, 1.017], [4.744, 9.076, 0.373], [1.309, 12.97, 3.977], [5.912, 1.677, 1.917], [11.363, 11.424, 12.322], [3.344, 1.736, 12.583], [8.938, 3.484, 5.972], [3.485, 8.223, 6.633], [1.412, 6.846, 6.589], [8.128, 2.799, 2.292], [3.395, 10.075, 10.135], [5.351, 2.136, 7.396], [4.462, 3.958, 12.639], [8.412, 13.659, 7.043], [9.617, 9.972, 1.667], [12.869, 1.058, 11.266], [3.233, 9.683, 4.606], [8.267, 10.823, 13.586], [11.326, 4.022, 8.045], [2.712, 4.709, 6.451], [12.429, 13.474, 13.306], [11.667, 9.629, 0.274]], "Te": [[2.344, 0.716, 5.904], [4.253, 11.836, 11.924], [13.547, 6.691, 13.282], [1.713, 3.673, 4.157], [4.9, 0.697, 9.563], [3.827, 5.248, 9.456], [10.418, 1.367, 13.735], [1.079, 13.624, 10.187], [3.197, 11.712, 7.997], [7.701, 12.995, 3.053], [8.713, 7.18, 4.233], [3.235, 13.029, 2.085], [6.011, 0.021, 5.944], [11.582, 6.536, 6.97], [4.55, 3.957, 1.453], [6.5, 0.412, 13.49], [6.921, 3.239, 11.924], [6.81, 3.649, 4.431], [1.075, 2.53, 13.644], [0.33, 5.545, 1.98], [3.202, 7.664, 12.595], [13.372, 0.803, 2.878], [10.883, 4.535, 10.601], [10.356, 12.284, 2.62], [2.013, 11.77, 13.732], [5.759, 8.983, 9.582], [12.28, 8.208, 9.879], [7.167, 8.434, 13.384], [13.416, 10.704, 1.952], [13.535, 10.438, 11.179], [7.749, 5.11, 1.042], [9.96, 1.15, 5.304], [1.461, 6.835, 9.26], [7.741, 2.906, 8.246], [2.313, 7.803, 2.942], [8.814, 11.051, 6.543], [11.132, 5.788, 4.206], [0.619, 4.542, 11.742], [5.718, 9.407, 3.803], [9.493, 8.575, 10.137], [12.523, 9.364, 4.275], [8.94, 0.276, 11.108], [0.063, 3.364, 8.183], [12.74, 11.608, 5.936], [0.846, 10.321, 7.456], [10.387, 5.684, 0.3], [4.868, 6.116, 5.789], [11.747, 3.498, 1.424], [11.143, 0.23, 9.403], [8.724, 7.206, 7.002], [8.244, 5.52, 10.646], [7.459, 11.858, 10.161]]}}, "structure_relaxed_by_dft": {"cubic_cell_side_angstrom": 13.822, "positions_angstrom": {"As": [[4.916, 7.545, 2.314], [13.376, 2.775, 4.618], [13.563, 1.2, 6.513], [9.718, 11.09, 9.313], [2.549, 1.95, 10.004], [5.349, 7.122, 11.188], [6.612, 12.052, 1.229], [4.775, 9.247, 0.564], [1.179, 12.796, 3.878], [6.13, 1.61, 2.004], [11.301, 11.644, 12.275], [3.177, 1.861, 12.397], [8.944, 3.404, 6.07], [3.558, 8.17, 6.833], [1.535, 6.736, 6.528], [8.299, 2.808, 2.302], [3.323, 10.195, 10.272], [5.27, 1.819, 7.047], [4.194, 4.109, 12.669], [8.41, 13.551, 7.181], [9.763, 10.012, 1.701], [12.862, 1.199, 11.258], [3.448, 9.828, 4.972], [8.357, 10.937, 13.704], [11.255, 4.028, 8.127], [2.787, 4.596, 6.523], [12.427, 13.637, 13.267], [11.533, 9.669, 13.818]], "Te": [[2.191, 0.316, 5.901], [4.107, 12.077, 11.996], [13.72, 6.826, 13.413], [2.028, 3.687, 4.16], [4.755, 0.641, 9.442], [3.95, 5.362, 9.686], [10.38, 1.46, 13.669], [0.885, 13.629, 9.969], [3.26, 11.808, 8.137], [8.117, 12.989, 3.202], [8.516, 7.362, 4.328], [3.3, 12.614, 2.363], [6.066, 13.36, 5.957], [11.34, 6.404, 7.005], [4.542, 3.65, 1.444], [6.392, 0.383, 13.514], [6.291, 3.388, 11.209], [6.91, 3.584, 4.394], [0.918, 2.612, 13.514], [0.81, 5.607, 1.971], [3.289, 7.873, 12.676], [13.457, 0.965, 2.772], [10.879, 4.797, 10.762], [10.702, 12.308, 2.439], [1.904, 12.007, 13.704], [5.626, 9.169, 9.556], [12.255, 8.516, 9.789], [7.165, 8.587, 13.46], [13.686, 9.998, 1.537], [13.521, 10.83, 11.088], [7.866, 4.852, 0.782], [10.011, 0.997, 5.47], [1.443, 6.652, 9.2], [7.497, 2.661, 8.14], [2.438, 7.971, 3.194], [9.021, 10.966, 6.725], [10.789, 5.705, 4.315], [0.376, 4.68, 11.688], [5.839, 9.445, 3.946], [9.581, 8.679, 10.397], [12.737, 8.925, 3.987], [8.866, 0.575, 11.173], [0.066, 3.402, 8.032], [12.676, 10.836, 5.933], [0.969, 10.087, 7.607], [10.551, 5.699, 0.277], [4.938, 6.198, 5.683], [11.846, 3.474, 1.379], [11.0, 0.456, 9.414], [7.641, 6.625, 6.819], [8.165, 5.586, 10.558], [7.484, 12.01, 10.3]]}}, "run_times": ["a learned potential's quench at 0.5 K/ps in LAMMPS, 4 melts to a run, 4 runs (400 atoms): 6,215 to 6,298 s each on 4 vCPUs (AMD EPYC).", "a learned potential's quench of 6 small cells in LAMMPS (80 atoms): 223 s on 4 vCPUs (AMD EPYC).", "r²SCAN-D3 relaxation, 6 runs (80 atoms): 225 to 661 s each on 16 vCPUs (Intel Xeon).", "r²SCAN-D3 single point, 6 runs (80 atoms): 19 to 65 s each on 16 vCPUs (AMD EPYC, Intel Xeon).", "HSE06 single point, 6 runs (80 atoms): 413 to 575 s each on 16 vCPUs (Intel Xeon)."]}